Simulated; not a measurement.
{"material": "Fd-3m Ge(100) on Pm-3m KMgF₃(100)", "family": "junctions of semiconductors and insulators", "design": {"substrate": "KMgF3", "film": "Ge", "fit": 1}, "method": "One abrupt interface between two stoichiometric slabs in vacuum, at 0 K, with the film strained to the substrate. Indices are on the axes of each space group's standard setting. Each crystal was relaxed beforehand in r²SCAN+rVV10 in VASP. The learned potential PET-MAD ranked its faces and endings, and with D3 chose the arrangement, and but for magnetic metals and some other magnets set the film's thinning and inner displacements and each slab's far face, which DFT holds as they are. r²SCAN+rVV10 in our DFT code (PAW, 480 eV, dipole correction) relaxed up to 6 Å on each side of the interface, and the same atoms of each slab alone, for up to three pairs of endings. The values are those of the pair with the highest work of separation less the cost of its two cuts, which is the potential's less what the bare slabs gain in DFT. Band edges are those of the unstrained bulk crystals in HSE06, plus any spin–orbit shift from r²SCAN in VASP, lined up by the atoms' potentials in each slab's middle, and followed to the interface along any field there.", "check_against_measurements": {"summary": "The valence offsets were compared with published measurements on 103 pairs, whatever face was measured, and the conduction offsets on 40, many of them derived from measured gaps. They were 0.91 and 0.93 eV off (root mean square). Half of the valence offsets were within 0.38 eV, but 19 missed by over 1 eV, and the worst by 3.9 eV. Sorted afterwards, those with a face that is said to be made neutral by a partly filled plane, or with a warning of a field, did no better than predicting no change, and those with a gap of over 6 eV were about 1.2 eV off. The work and the dipole are unchecked. About a fifth of the library was added after this comparison: most of its magnets, ordered alloys and semimetals, every crystal of over 24 atoms, and those with Pr, Nd or a noble gas.", "properties": {"valence offset": {"bar": "missed, with a mean error in a change of 0.92 eV, against a bar of 0.35 and 1.76 for predicting no change", "least_change_taken_as_resolved": "0.95 eV"}, "conduction offset": {"bar": "missed, with a mean error in a change of 0.70 eV, against a bar of 0.35 and 1.42 for predicting no change", "least_change_taken_as_resolved": "0.95 eV"}}}, "known_limit": "Our DFT code often warns that a k-mesh, which is shifted off Γ, lacks the crystal's symmetry. For 107 bulk crystals with that warning, the HSE06 gaps were within 0.1 eV of VASP's. Its effect on the slabs is untested.", "warnings": ["Nothing tests how far the two crystals would react in time, or whether this interface could be grown. Other faces, endings or oxygen contents can give very different values."], "caution": "Some of these results are doubtful; see the notes after them.", "substrate": {"formula": "KMgF3", "space_group": "Pm-3m", "lattice_lengths_A": [3.95, 3.95, 3.95], "face": "(100)", "cells_in_the_ending": 1, "outer_planes_before_relaxing": "MgF₂, KF at 2.0 Å", "on_the_relaxed_bare_face": "each element's outermost atom lies at a depth of 0.0 Å for F, 0.1 Å for Mg and 2.0 Å for K", "hse06_gap_eV": 9.8, "r2scan_rvv10_gap_without_spin_orbit_coupling_eV": 8.41, "spin_orbit_coupling_included": false, "bare_ionisation_energy_eV": 9.41, "bare_electron_affinity_eV": -0.39}, "film": {"formula": "Ge", "space_group": "Fd-3m", "lattice_lengths_A": [5.658, 5.658, 5.658], "face": "(100)", "cells_in_the_ending": 1, "outer_planes_before_relaxing": "Ge, Ge at 1.4 Å, Ge at 2.8 Å", "note": "The lattice lengths are the unstrained crystal's, and the bare levels the strained film's.", "hse06_gap_eV": 0.67, "r2scan_rvv10_gap_without_spin_orbit_coupling_eV": 0.44, "spin_orbit_coupling_included": true, "bare_ionisation_energy_eV": 4.61, "bare_electron_affinity_eV": 3.94}, "fit": "1 cell of Ge(100) on 1 of KMgF₃(100), with [01-1] along [010], in 15.6 Å² and 43 atoms; the film is strained by −1.3% and −1.3% in the plane and +1.3% along its normal", "values": {"valence_offset_eV": 5.56, "conduction_offset_eV": -3.57, "work_of_separation_J_per_m2": 0.48, "shortest_distance_across_A": 2.59, "interface_dipole_eV": 0.76, "alignment": "straddling (type I), with the lower conduction edge in Ge and the higher valence edge in Ge"}, "standard_errors": {}, "definitions": {"valence_offset_eV": "The film's valence edge less the substrate's.", "conduction_offset_eV": "The film's conduction edge less the substrate's.", "work_of_separation_J_per_m2": "The energy to part the interface into two relaxed slabs, with the film still strained.", "shortest_distance_across_A": "The shortest distance between an atom of the substrate and one of the film.", "interface_dipole_eV": "How far joining raises the film's levels against the substrate's, from where a common vacuum level puts them."}, "search": ["the learned potential PET-MAD, with D3's dispersion, relaxed 32 placings of 2 pairs of endings, and has a work of separation of 0.40 J/m² for this one", "KMgF₃ ends, before relaxing and in one cell of its face, in MgF₂, KF at 2.0 Å", "Ge ends, before relaxing and in one cell of its face, in Ge, Ge at 1.4 Å, Ge at 2.8 Å", "the far face of Ge, away from the interface, is capped with hydrogen, which the count of atoms includes"], "other_endings": ["in the same DFT with KMgF₃ ending in KF, MgF₂ at 2.0 Å, which ranks 0.02 J/m² behind: valence offset +6.23 eV, conduction offset −2.90 eV, dipole +2.73 eV and work of separation 0.46 J/m², with a bare ionisation energy of 8.11 eV for KMgF₃ and Ge–F nearest across (its joined cell's furthest atom, of Ge, moved 0.98 Å; less sure, for states deep in a bare slab's gap)"], "bonding": "shortest distance across 2.59 Å (Ge–F, the film's atom first); contacts within 1.17 times their covalent radii and 0.7 Å of both atoms' shortest: Ge–Mg 6.4 per nm² at 2.82 Å", "structure": {"cell_A": [[3.95, 0.0, 0.0], [0.0, 3.95, 0.0], [0.0, 0.0, 56.0]], "symbols": "K F Mg F F K F Mg F F K F Mg F F K F Mg F F K F Mg F F Ge Ge Ge Ge Ge Ge Ge Ge Ge Ge Ge Ge Ge Ge Ge Ge H H", "substrate_atoms": 25, "positions_from_the_learned_potential_A": [[3.95, 3.95, 6.78], [1.97, 1.98, 6.71], [1.97, 1.97, 8.69], [3.95, 1.97, 8.7], [1.97, 3.95, 8.7], [3.95, 3.95, 10.69], [1.97, 1.97, 10.68], [1.98, 1.98, 12.67], [0.0, 1.98, 12.67], [1.98, 0.0, 12.67], [0.0, 0.0, 14.64], [1.98, 1.98, 14.64], [1.98, 1.98, 16.62], [0.0, 1.98, 16.62], [1.98, 0.0, 16.62], [0.0, 0.0, 18.59], [1.98, 1.98, 18.59], [1.97, 1.98, 20.57], [3.95, 1.98, 20.58], [1.97, 0.0, 20.59], [3.94, 0.0, 22.58], [1.97, 1.98, 22.56], [1.97, 1.97, 24.51], [3.94, 1.99, 24.51], [1.96, 0.02, 24.71], [1.92, 1.91, 48.34], [3.9, 1.9, 46.94], [3.9, 3.87, 45.52], [1.92, 3.87, 44.08], [1.92, 1.9, 42.65], [3.89, 1.9, 41.22], [3.89, 3.87, 39.78], [1.92, 3.87, 38.35], [1.92, 1.9, 36.92], [3.89, 1.9, 35.49], [3.89, 3.87, 34.05], [1.92, 3.87, 32.62], [1.92, 1.9, 31.18], [3.9, 2.0, 29.74], [3.92, 0.05, 28.25], [1.95, 3.07, 27.12], [1.92, 0.73, 49.29], [1.92, 3.11, 49.27]], "relaxed_positions_A": [[3.95, 3.95, 6.78], [1.97, 1.98, 6.71], [1.97, 1.97, 8.69], [3.95, 1.97, 8.7], [1.97, 3.95, 8.7], [3.95, 3.95, 10.69], [1.97, 1.97, 10.68], [1.98, 1.98, 12.67], [0.0, 1.98, 12.67], [1.98, 0.0, 12.67], [0.0, 0.0, 14.64], [1.98, 1.98, 14.64], [1.98, 1.98, 16.62], [0.0, 1.98, 16.62], [1.98, 0.0, 16.62], [0.0, 0.0, 18.59], [1.98, 1.98, 18.59], [1.97, 1.98, 20.57], [3.95, 1.98, 20.58], [1.97, 0.0, 20.58], [3.94, -0.0, 22.59], [1.97, 1.98, 22.56], [1.97, 1.97, 24.51], [3.94, 1.97, 24.48], [1.97, 0.01, 24.68], [1.95, 1.96, 48.35], [3.92, 1.95, 46.96], [3.92, 3.92, 45.53], [1.95, 3.92, 44.1], [1.94, 1.95, 42.67], [3.92, 1.95, 41.23], [3.92, 3.92, 39.8], [1.94, 3.92, 38.37], [1.94, 1.95, 36.93], [3.92, 1.95, 35.5], [3.92, 3.92, 34.07], [1.94, 3.92, 32.64], [1.95, 1.95, 31.2], [3.92, 1.96, 29.76], [3.92, 0.01, 28.27], [1.95, 3.07, 27.11], [1.95, 0.78, 49.31], [1.94, 3.16, 49.29]], "largest_force_eV_per_A": 0.009}, "notes_on_the_results": {"warnings": ["Alone, the slab of Ge has states deep in its gap, as a face that isn't fully reconstructed does. Its bare levels, the dipole and the work may therefore be far from a real surface's, and so may the line-up where the crystals hardly bond."]}, "run_times": ["structure search with the learned potential PET-MAD and D3 (43 atoms): 114 s on 16 vCPUs (AMD EPYC).", "r²SCAN+rVV10 potentials and edges of a bulk crystal in our DFT code, 2 runs (2 to 5 atoms): 3 to 4 s each on 16 vCPUs (AMD EPYC).", "HSE06 band edges of a bulk crystal in our DFT code, 2 runs (2 to 5 atoms): 4 to 8 s each on 16 vCPUs (AMD EPYC, Intel Xeon).", "r²SCAN+rVV10 relaxation of a slab in our DFT code, 5 runs (18 to 43 atoms): 24 to 123 s each on 16 vCPUs (Intel Xeon).", "r²SCAN+rVV10 single point of a slab in our DFT code, 5 runs (18 to 43 atoms): 17 to 72 s each on 16 vCPUs (Intel Xeon)."]}